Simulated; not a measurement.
{"series": "The (100) films of Rh (fcc), with N on the upper face", "what_changes": "the thickness", "about": "These values are gathered from the members' own records, and the series may have further members that aren't given here. A pair of members is compared in the methods that have both. The methods disagree on it if two put it in opposite orders, each by more than any stated margin, and it's otherwise too close to tell if one is within that margin. Signs are counted likewise. A percentage is null where the mean size is within the margin. Agreement between methods doesn't show that they're right.", "quantities": [{"quantity": "the ballistic conductance per area along [011], in 1/(fΩ m²)", "methods_and_checks": ["Plane-wave DFT in VASP, for perfect, free-standing cuts through the crystal, relaxed in r²SCAN, and scaled to each other method's lattice. The cover has one atom in every 2 repeats of the bare film, or 6.9 per nm². It's perfectly ordered, so it changes the bands but scatters nothing. Its atoms lie 3.8 Å apart, in rows that are 3.8 Å apart and run at 45° to [011] and 0° to [001]. Sizes are nominal. The ballistic conductance counts the open channels at 300 K, and isn't a resistivity. It hasn't been checked against measurements."], "members": [{"member": "0.76 nm, of Rh8N", "note": "In r²SCAN two starts ended in different states of the spins. Of the bare film. It has moments in r²SCAN, unlike the bulk in these runs. r²SCAN tends to overestimate a metal's moments, so they may be too large or spurious. Of the bare film. The methods differ by over half on the largest moment, which is part of their spread.", "r²SCAN": 1.24, "PBEsol": 1.3, "RPBE": 1.24}, {"member": "1.14 nm, of Rh12N", "r²SCAN": 1.42, "PBEsol": 1.42, "RPBE": 1.38}], "agreement": {"margin": 0.07, "all methods": {"on_each_member's_sign": {"agree": 2, "disagree": 0}, "on_each_pair's_order": {"agree": 1, "disagree": 0}}, "PBEsol against r²SCAN": {"on_each_member's_sign": {"agree": 2, "disagree": 0}, "on_each_pair's_order": {"agree": 1, "disagree": 0}, "mean_difference": 0.03, "mean_absolute_difference_as_percent_of_the_mean_size": 2.3, "mean_absolute_difference_in_changes_between_members_as_percent_of_their_mean_size": 33.3}, "RPBE against r²SCAN": {"on_each_member's_sign": {"agree": 2, "disagree": 0}, "on_each_pair's_order": {"agree": 1, "disagree": 0}, "mean_difference": -0.02, "mean_absolute_difference_as_percent_of_the_mean_size": 1.5, "mean_absolute_difference_in_changes_between_members_as_percent_of_their_mean_size": 22.2}}}, {"quantity": "the ballistic conductance per area along [001], in 1/(fΩ m²)", "methods_and_checks": ["Plane-wave DFT in VASP, for perfect, free-standing cuts through the crystal, relaxed in r²SCAN, and scaled to each other method's lattice. The cover has one atom in every 2 repeats of the bare film, or 6.9 per nm². It's perfectly ordered, so it changes the bands but scatters nothing. Its atoms lie 3.8 Å apart, in rows that are 3.8 Å apart and run at 45° to [011] and 0° to [001]. Sizes are nominal. The ballistic conductance counts the open channels at 300 K, and isn't a resistivity. It hasn't been checked against measurements."], "members": [{"member": "0.76 nm, of Rh8N", "note": "In r²SCAN two starts ended in different states of the spins. Of the bare film. It has moments in r²SCAN, unlike the bulk in these runs. r²SCAN tends to overestimate a metal's moments, so they may be too large or spurious. Of the bare film. The methods differ by over half on the largest moment, which is part of their spread.", "r²SCAN": 1.33, "PBEsol": 1.41, "RPBE": 1.33}, {"member": "1.14 nm, of Rh12N", "r²SCAN": 1.53, "PBEsol": 1.53, "RPBE": 1.48}], "agreement": {"margin": 0.07, "all methods": {"on_each_member's_sign": {"agree": 2, "disagree": 0}, "on_each_pair's_order": {"agree": 1, "disagree": 0}}, "PBEsol against r²SCAN": {"on_each_member's_sign": {"agree": 2, "disagree": 0}, "on_each_pair's_order": {"agree": 1, "disagree": 0}, "mean_difference": 0.04, "mean_absolute_difference_as_percent_of_the_mean_size": 2.8, "mean_absolute_difference_in_changes_between_members_as_percent_of_their_mean_size": 40.0}, "RPBE against r²SCAN": {"on_each_member's_sign": {"agree": 2, "disagree": 0}, "on_each_pair's_order": {"agree": 1, "disagree": 0}, "mean_difference": -0.025, "mean_absolute_difference_as_percent_of_the_mean_size": 1.7, "mean_absolute_difference_in_changes_between_members_as_percent_of_their_mean_size": 25.0}}}, {"quantity": "the adsorption energy over half a molecule, in eV", "methods_and_checks": ["Plane-wave DFT in VASP, for perfect, free-standing cuts through the crystal, relaxed in r²SCAN, and scaled to each other method's lattice. The cover has one atom in every 2 repeats of the bare film, or 6.9 per nm². It's perfectly ordered, so it changes the bands but scatters nothing. Its atoms lie 3.8 Å apart, in rows that are 3.8 Å apart and run at 45° to [011] and 0° to [001]. Sizes are nominal. The ballistic conductance counts the open channels at 300 K, and isn't a resistivity. It hasn't been checked against measurements."], "members": [{"member": "0.76 nm, of Rh8N", "note": "In r²SCAN two starts ended in different states of the spins. Of the bare film. It has moments in r²SCAN, unlike the bulk in these runs. r²SCAN tends to overestimate a metal's moments, so they may be too large or spurious. Of the bare film. The methods differ by over half on the largest moment, which is part of their spread.", "r²SCAN": -0.72, "PBEsol": -1.03, "RPBE": -0.3}, {"member": "1.14 nm, of Rh12N", "r²SCAN": -0.56, "PBEsol": -0.81, "RPBE": -0.11}], "agreement": {"margin": 0.03, "all methods": {"on_each_member's_sign": {"agree": 2, "disagree": 0}, "on_each_pair's_order": {"agree": 1, "disagree": 0}}, "PBEsol against r²SCAN": {"on_each_member's_sign": {"agree": 2, "disagree": 0}, "on_each_pair's_order": {"agree": 1, "disagree": 0}, "mean_difference": -0.28, "mean_absolute_difference_as_percent_of_the_mean_size": 43.8, "mean_absolute_difference_in_changes_between_members_as_percent_of_their_mean_size": 37.5}, "RPBE against r²SCAN": {"on_each_member's_sign": {"agree": 2, "disagree": 0}, "on_each_pair's_order": {"agree": 1, "disagree": 0}, "mean_difference": 0.435, "mean_absolute_difference_as_percent_of_the_mean_size": 68.0, "mean_absolute_difference_in_changes_between_members_as_percent_of_their_mean_size": 18.8}}}]}